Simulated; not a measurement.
{"property": "nucleation of a metal on a surface: a small cluster, flat against heaped", "metal": "Bi", "atoms": 2, "substrate": "Ru(0001), with a full layer of H in fcc hollows", "series": ["Bi clusters on Ru(0001), with a full layer of H in fcc hollows, by the number of atoms", "Clusters of 2 atoms on Ru(0001), with a full layer of H in fcc hollows, by the metal", "Clusters of 2 Bi atoms, by the substrate"], "slab": "The slab was cut from the bulk crystal, with 4 atomic layers. The lowest 2 are held at the bulk's places. Its cell has 80 atoms.", "method": "Plane-wave PAW DFT, with a dipole correction, a 3×3 k-mesh and 0.15 eV of Gaussian smearing, from which the energies are extrapolated to none. r²SCAN+rVV10 (cutoff 510 eV) chose the structures. RPBE (510 eV) and PBEsol (510 eV) relaxed those again wherever they give a value, with no wider search. All are on r²SCAN+rVV10's lattice. In the DFT code each final energy had a search for lower electronic states with collinear spins, which doesn't try every magnetic order. There is no spin–orbit, zero-point or thermal term, and no vibrations were calculated. The free atom is in each method's lowest state, which needn't be the real atom's.", "search": "The learned potentials PET-MAD-S v1.6.0 and PET-OMat-S v1.0.0 (with D3) and a third one relaxed 350 random, grown and altered starts, and any that split or came within 4.3 Å of its periodic image was dropped. r²SCAN+rVV10 at 450 eV on a 2×2 k-mesh shifted off Γ began to relax 10 of their low structures, and went on with 2, of which 2 had the full settings. A potential also chose some of the relaxations' steps, but every structure here ends on DFT's own forces (at most 0.06 eV/Å, or 0.08 in the other relaxed methods).", "definitions": "A cluster is heaped if an atom sits on top of others, or stands over 1.2 Å above one and clearly further from the slab, so an upright one counts. Any other is called flat, and can be tilted, puckered or even three-dimensional. Either may be a saddle. One under which a bond of the slab has parted counts apart, as reacted. Reactions, alloying and defects weren't searched for. But for their difference, the energies are of the lower of flat and heaped, and a positive binding is a gain.", "known_errors": "This method missed our own marks against measurements. In r²SCAN+rVV10, dimers' binding on metals had a median error of 47% (0.09 eV; always guessing the measured median gives 34%), too strong in 6 of 14, with the right sign in 10 of 11 changes over 0.1 eV. Lone atoms' binding, nearly all on metals, had a median error of 26% (0.53 eV; always guessing the measured median gives 15%), too strong in 21 of 26, with the right sign in 48 of 62 changes over 0.1 eV. Whether the flat cluster of six is the lower gave the observed wetting in 50 of 59 pairs, and wrongly said 'wets' in 9 and 'does not wet' in 0, while guessing that metals alone are wetted gets 50. No nitride, silica or passivated face was among these. A search of twice the effort from another seed, on 25 random pairs of this sort, ended over 0.1 eV lower for 8 of 129 structures and as much higher for 1 (by at most 1.2 eV, or 11% of that one's binding against free atoms). It found 6 forms that the first hadn't, and missed 3. With a denser mesh (and a metal one layer thicker) or a wider sheet, the binding per atom of 12 clusters of four against free atoms moved by at most 0.09 eV (2%). Heaped less flat moved by at most 0.11 eV (10% of its mean size), but for one case whose new search missed the lowest heap, by 2.0 eV.", "doubts": ["Some of these results are doubtful; see the notes after them."], "energies_eV": {"heaped less flat, for the whole cluster (positive if flat is lower)": {"r²SCAN+rVV10": 2.47, "RPBE": 1.91, "PBEsol": 2.65}, "binding per atom, against lone adatoms": {"r²SCAN+rVV10": -0.05, "RPBE": -0.06, "PBEsol": -0.04}, "binding of the last atom, against a lone adatom": {"r²SCAN+rVV10": -0.1, "RPBE": -0.13, "PBEsol": -0.07}, "binding per atom, against free atoms": {"r²SCAN+rVV10": 2.92, "RPBE": 2.21, "PBEsol": 3.34}}, "agreement_on_the_sign": {"heaped less flat, for the whole cluster (positive if flat is lower)": "all 3 methods agree", "binding per atom, against lone adatoms": "too close to tell, as a value is within 0.04 eV of zero"}, "structures_in_r²SCAN+rVV10": {"surface_cell_ang": [[10.79, 0.0], [-5.39, 9.34]], "flat": {"shape": "a line", "raised_atoms": 0, "distances_between_neighbours_ang": [3.16], "each_atom's_nearest_in_the_slab_ang": ["Ru 2.70, Ru 2.71, Ru 2.84, H 2.84, H 2.86, H 2.99", "Ru 2.71, Ru 2.71, Ru 2.84, H 2.84, H 2.86, H 2.99"], "heights_over_the_clean_slab's_highest_atom_but_H_ang": [2.36, 2.36], "largest_move_of_a_slab_atom_but_H_ang": 0.18, "bader_charge_e": 0.67, "atoms'_Hirshfeld_moments_muB": [0.0, 0.0], "moment_of_the_cell_muB": 0.0, "work_function_eV": 4.29, "binding_within_the_cluster_lifted_off_and_frozen_eV": 1.63, "binding_of_that_frozen_cluster_to_the_slab_eV": 4.21, "distance_to_its_periodic_image_ang": 7.6, "atoms_from_its_middle_ang": ["Bi -1.58 0.00 0.00", "Bi 1.58 0.00 0.00"], "nearest_slab_atoms_ang": ["Ru -2.73 0.88 -2.29", "Ru 2.73 0.88 -2.29", "Ru 1.38 -1.51 -2.24", "Ru -1.37 -1.52 -2.24", "Ru 0.00 0.88 -2.18", "H -4.09 0.12 -1.32", "H 4.09 0.12 -1.32", "H -2.68 -2.30 -1.29", "H 2.68 -2.30 -1.29", "H -2.74 2.42 -1.32", "H 2.74 2.42 -1.32", "H 0.00 -2.29 -1.28", "H 0.00 2.45 -1.29", "H -1.32 0.08 -3.24", "H 1.32 0.08 -3.24"]}, "heaped": {"shape": "a line", "raised_atoms": 1, "distances_between_neighbours_ang": [2.85], "each_atom's_nearest_in_the_slab_ang": ["Ru 2.73, Ru 2.73, Ru 2.73, H 3.01, H 3.01, H 3.01", "H 4.93"], "heights_over_the_clean_slab's_highest_atom_but_H_ang": [2.3, 5.15], "largest_move_of_a_slab_atom_but_H_ang": 0.09, "bader_charge_e": 0.33, "atoms'_Hirshfeld_moments_muB": [-0.1, 1.6], "moment_of_the_cell_muB": 2.8, "work_function_eV": 4.18, "binding_within_the_cluster_lifted_off_and_frozen_eV": 2.11, "binding_of_that_frozen_cluster_to_the_slab_eV": 1.26, "distance_to_its_periodic_image_ang": 10.8, "atoms_from_its_middle_ang": ["Bi 0.00 0.00 -1.43", "Bi 0.00 0.00 1.43"], "nearest_slab_atoms_ang": ["Ru -1.38 0.79 -3.65", "Ru 0.00 -1.59 -3.65", "Ru 1.38 0.79 -3.65", "H -1.34 -2.38 -2.68", "H -2.73 0.02 -2.68", "H 1.34 -2.38 -2.68", "H 2.73 0.03 -2.68", "H -1.39 2.35 -2.68", "H 1.39 2.35 -2.68", "H 0.00 0.00 -4.63"]}}, "lone_adatom": {"binding_against_the_free_atom_eV": {"r²SCAN+rVV10": 2.97, "RPBE": 2.27, "PBEsol": 3.38}, "in_r²SCAN+rVV10": {"each_atom's_nearest_in_the_slab_ang": ["Ru 2.71, Ru 2.71, Ru 2.71, H 2.97, H 2.97, H 2.97"], "heights_over_the_clean_slab's_highest_atom_but_H_ang": [2.29], "largest_move_of_a_slab_atom_but_H_ang": 0.09, "bader_charge_e": 0.43, "atoms'_Hirshfeld_moments_muB": [0.0], "moment_of_the_cell_muB": 0.0, "work_function_eV": 4.58}}, "free_atom's_unpaired_electrons": {"r²SCAN+rVV10": 3.0, "RPBE": 3.0, "PBEsol": 3.0}, "clean_slab_in_r²SCAN+rVV10": {"work_function_eV": 5.06}, "notes_on_the_results": {"doubts": ["The lone adatom has pushed an H beneath the metal's top layer. So a binding against lone adatoms counts that gain for every one of them, and doesn't say how atoms bind when they meet on the intact surface."]}, "run_times": ["relaxations with a learned potential, and not DFT, 6 runs (81 to 82 atoms): 1 to 12 s each on one shared H100.", "search for a cluster's structures on the learned potential PET-MAD-S v1.6.0, 2 runs (81 to 82 atoms): 108 to 616 s each on 8 vCPUs (AMD EPYC, Intel Xeon).", "search for a cluster's structures on the learned potential PET-OMat-S v1.0.0, 2 runs (81 to 82 atoms): 81 to 328 s each on 8 vCPUs (AMD EPYC, Intel Xeon).", "r²SCAN+rVV10 points of a first look at a cluster, in the DFT code, 5 runs (81 to 82 atoms): 10 to 14 s each on one H100.", "r²SCAN+rVV10 points of a first look at a cluster (first steps chosen on PET-MAD-S v1.6.0, corrected to them), in the DFT code, 7 runs (81 to 82 atoms): 17 to 29 s each on one H100.", "r²SCAN+rVV10 points of a first look at a cluster (first steps chosen on PET-OMat-S v1.0.0, corrected to them), in the DFT code, 10 runs (81 to 82 atoms): 16 to 22 s each on one H100.", "r²SCAN+rVV10 points that relax a cluster, with the search for lower states (first steps chosen on PET-MAD-S v1.6.0, corrected to them), in the DFT code, 4 runs (81 to 82 atoms): 46 to 104 s each on one H100.", "RPBE points that relax a cluster, with the search for lower states (first steps chosen on PET-MAD-S v1.6.0, corrected to them), in the DFT code, 4 runs (81 to 82 atoms): 32 to 42 s each on one H100.", "PBEsol points that relax a cluster, with the search for lower states (first steps chosen on PET-MAD-S v1.6.0, corrected to them), in the DFT code, 4 runs (81 to 82 atoms): 32 to 49 s each on one H100.", "r²SCAN+rVV10 single points of a cluster lifted off its slab, with the search for lower states, in the DFT code, 2 runs (2 atoms): 10 s each on one H100.", "r²SCAN+rVV10 relaxation of a clean slab (80 atoms): 507 s on 16 vCPUs (AMD EPYC).", "test of whether clusters break a slab's bonds, on the learned potential PET-MAD-S v1.6.0 (84 atoms): 187 s on 4 vCPUs (AMD EPYC).", "test of whether clusters break a slab's bonds, on the learned potential PET-OMat-S v1.0.0 (84 atoms): 51 s on 4 vCPUs (Intel Xeon).", "drawing of a cluster's random starts, 14 runs (81 to 86 atoms): 2 to 5 s each on 4 vCPUs (AMD EPYC, Intel Xeon).", "RPBE relaxation of a clean slab, 2 runs (80 atoms): 26 to 483 s each on 16 vCPUs (AMD EPYC).", "PBEsol relaxation of a clean slab, 2 runs (80 atoms): 29 to 568 s each on 16 vCPUs (AMD EPYC).", "r²SCAN+rVV10 single point of a clean slab, with the search for lower states, in the DFT code (80 atoms): 492 s on 16 vCPUs (AMD EPYC).", "r²SCAN+rVV10 states of a free atom in the DFT code (1 atoms): 66 s on 8 vCPUs (AMD EPYC).", "RPBE single point of a clean slab, with the search for lower states, in the DFT code (80 atoms): 256 s on 16 vCPUs (AMD EPYC).", "RPBE states of a free atom in the DFT code (1 atoms): 24 s on 8 vCPUs (AMD EPYC).", "PBEsol single point of a clean slab, with the search for lower states, in the DFT code (80 atoms): 253 s on 16 vCPUs (AMD EPYC).", "PBEsol states of a free atom in the DFT code (1 atoms): 16 s on 8 vCPUs (AMD EPYC)."]}